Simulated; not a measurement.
{"series": "Competing phases: a (001) superlattice of perovskite BaTiO₃ and BaZrO₃, stress-free", "what_changes": "the number of planes of each", "about": "These values are gathered from the members' own records, and the series may have further members that aren't given here. A pair of members is compared in the methods that have both. The methods disagree on it if two put it in opposite orders, each by more than any stated margin, and it's otherwise too close to tell if one is within that margin. Signs are counted likewise. A percentage is null where the mean size is within the margin. Agreement between methods doesn't show that they're right.", "quantities": [{"quantity": "its energy over the compounds into which it could split, in meV per formula unit", "methods_and_checks": ["DFT in VASP at 0 K, in small ordered cells, from structures that the learned potential PET-MAD proposed. Each functional has its own relaxations, but for HSE06, which is on the r²SCAN+rVV10 structures. For such cells it has no check against measurements."], "members": [{"member": "3 and 1", "r²SCAN+rVV10": 32.3, "PBEsol": 33.0, "LDA": 45.4, "HSE06": 21.6}, {"member": "1 and 1", "r²SCAN+rVV10": 26.6, "PBEsol": 31.2, "LDA": 48.1, "HSE06": 11.3}, {"member": "2 and 2", "r²SCAN+rVV10": 31.2, "PBEsol": 32.4, "LDA": 47.9, "HSE06": 18.9}], "agreement": {"margin": 1.5, "all methods": {"on_each_member's_sign": {"agree": 3, "disagree": 0}, "on_each_pair's_order": {"agree": 0, "disagree": 2, "too_close_to_tell": 1}}, "PBEsol against r²SCAN+rVV10": {"on_each_member's_sign": {"agree": 3, "disagree": 0}, "on_each_pair's_order": {"agree": 1, "disagree": 0, "too_close_to_tell": 2}, "mean_difference": 2.17, "mean_absolute_difference_as_percent_of_the_mean_size": 7.2, "mean_absolute_difference_in_changes_between_members_as_percent_of_their_mean_size": 68.4}, "LDA against r²SCAN+rVV10": {"on_each_member's_sign": {"agree": 3, "disagree": 0}, "on_each_pair's_order": {"agree": 0, "disagree": 1, "too_close_to_tell": 2}, "mean_difference": 17.1, "mean_absolute_difference_as_percent_of_the_mean_size": 56.9, "mean_absolute_difference_in_changes_between_members_as_percent_of_their_mean_size": 147.4}, "HSE06 against r²SCAN+rVV10": {"on_each_member's_sign": {"agree": 3, "disagree": 0}, "on_each_pair's_order": {"agree": 2, "disagree": 0, "too_close_to_tell": 1}, "mean_difference": -12.8, "mean_absolute_difference_as_percent_of_the_mean_size": 42.5, "mean_absolute_difference_in_changes_between_members_as_percent_of_their_mean_size": 80.7}}}]}